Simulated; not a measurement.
{"material": "R-3m SmSI(0001) on P6₃mc BeO(10-10)", "family": "junctions of semiconductors and insulators", "design": {"substrate": "BeO", "film": "SmSI", "fit": 1}, "method": "One abrupt interface between two stoichiometric slabs in vacuum, at 0 K, with the film strained to the substrate. Indices are on the axes of each space group's standard setting. Each crystal was relaxed beforehand in r²SCAN+rVV10 in VASP. The learned potential PET-MAD ranked its faces and endings, and with D3 chose the arrangement, and but for magnetic metals and some other magnets set the film's thinning and inner displacements and each slab's far face, which DFT holds as they are. r²SCAN+rVV10 in our DFT code (PAW, 480 eV, dipole correction) relaxed up to 6 Å on each side of the interface, and the same atoms of each slab alone, for up to three pairs of endings. The values are those of the pair with the highest work of separation less the cost of its two cuts, which is the potential's less what the bare slabs gain in DFT. Band edges are those of the unstrained bulk crystals in HSE06, plus any spin–orbit shift from r²SCAN in VASP, lined up by the atoms' potentials in each slab's middle, and followed to the interface along any field there.", "check_against_measurements": {"summary": "The valence offsets were compared with published measurements on 103 pairs, whatever face was measured, and the conduction offsets on 40, many of them derived from measured gaps. They were 0.91 and 0.93 eV off (root mean square). Half of the valence offsets were within 0.38 eV, but 19 missed by over 1 eV, and the worst by 3.9 eV. Sorted afterwards, those with a face that is said to be made neutral by a partly filled plane, or with a warning of a field, did no better than predicting no change, and those with a gap of over 6 eV were about 1.2 eV off. The work and the dipole are unchecked. About a fifth of the library was added after this comparison: most of its magnets, ordered alloys and semimetals, every crystal of over 24 atoms, and those with Pr, Nd or a noble gas.", "properties": {"valence offset": {"bar": "missed, with a mean error in a change of 0.92 eV, against a bar of 0.35 and 1.76 for predicting no change", "least_change_taken_as_resolved": "0.95 eV"}, "conduction offset": {"bar": "missed, with a mean error in a change of 0.70 eV, against a bar of 0.35 and 1.42 for predicting no change", "least_change_taken_as_resolved": "0.95 eV"}}}, "known_limit": "Where our DFT code holds a lanthanide's 4f shell in the core, it uses pslibrary's PAW files with an added f projector. That projector was set by agreement with VASP, so a repeat in VASP isn't wholly independent.", "warnings": ["The 4f electrons of Sm are held in the core, as for a trivalent atom, by pslibrary's PAW files with an added f projector that was set by agreement with VASP.", "Nothing tests how far the two crystals would react in time, or whether this interface could be grown. Other faces, endings or oxygen contents can give very different values."], "substrate": {"formula": "BeO", "space_group": "P6_3mc", "lattice_lengths_A": [2.689, 2.689, 4.366], "face": "(10-10)", "cells_in_the_ending": 1, "outer_planes_before_relaxing": "BeO, BeO at 0.8 Å, BeO at 2.3 Å", "on_the_relaxed_bare_face": "each element's outermost atom lies at a depth of 0.0 Å for O and 0.2 Å for Be", "hse06_gap_eV": 9.59, "r2scan_rvv10_gap_without_spin_orbit_coupling_eV": 8.51, "spin_orbit_coupling_included": false, "bare_ionisation_energy_eV": 8.48, "bare_electron_affinity_eV": -1.11}, "film": {"formula": "SmSI", "space_group": "R-3m", "lattice_lengths_A": [4.557, 4.557, 32.732], "face": "(0001)", "cells_in_the_ending": 1, "outer_planes_before_relaxing": "I, Sm at 2.0 Å, S at 2.8 Å", "on_the_relaxed_bare_face": "each element's outermost atom lies at a depth of 0.0 Å for I, 2.0 Å for Sm and 2.8 Å for S", "note": "The lattice lengths are the unstrained crystal's, and the bare levels the strained film's.", "hse06_gap_eV": 3.18, "r2scan_rvv10_gap_without_spin_orbit_coupling_eV": 2.68, "spin_orbit_coupling_included": true, "bare_ionisation_energy_eV": 6.55, "bare_electron_affinity_eV": 3.37}, "fit": "2 cells of SmSI(0001) on 3 of BeO(10-10), with [1-210] along [0001], in 35.2 Å² and 108 atoms; the film is strained by +2.2% and −4.2% in the plane and +1.1% along its normal", "values": {"valence_offset_eV": 1.89, "conduction_offset_eV": -4.53, "work_of_separation_J_per_m2": 0.25, "shortest_distance_across_A": 3.4, "interface_dipole_eV": -0.05, "alignment": "straddling (type I), with the lower conduction edge in SmSI and the higher valence edge in SmSI"}, "standard_errors": {}, "definitions": {"valence_offset_eV": "The film's valence edge less the substrate's.", "conduction_offset_eV": "The film's conduction edge less the substrate's.", "work_of_separation_J_per_m2": "The energy to part the interface into two relaxed slabs, with the film still strained.", "shortest_distance_across_A": "The shortest distance between an atom of the substrate and one of the film.", "interface_dipole_eV": "How far joining raises the film's levels against the substrate's, from where a common vacuum level puts them."}, "search": ["the learned potential PET-MAD, with D3's dispersion, relaxed 32 placings, and has a work of separation of 0.27 J/m² for this one", "BeO ends, before relaxing and in one cell of its face, in BeO, BeO at 0.8 Å, BeO at 2.3 Å", "SmSI ends, before relaxing and in one cell of its face, in I, Sm at 2.0 Å, S at 2.8 Å", "the potential has no spin, and was given Y in place of Sm"], "other_endings": [], "bonding": "shortest distance across 3.40 Å (I–O, the film's atom first); contacts within 1.17 times their covalent radii and 0.7 Å of both atoms' shortest: none", "structure": {"cell_A": [[0.0, 4.366, 0.0], [-8.066, 0.0, 0.0], [0.0, 0.0, 50.4]], "symbols": "Be O Be O Be O Be O Be O Be O Be O Be O Be O Be O Be O Be O Be O Be O Be O Be O Be O Be O Be O Be O Be O Be O Be O Be O Be O Be O Be O Be O Be O Be O Be O Be O Be O Be O Be O Be O Be O Be O Be O Be O Be O Be O I Sm S S Sm I I Sm S S Sm I I Sm S S Sm I I Sm S S Sm I", "substrate_atoms": 84, "positions_from_the_learned_potential_A": [[-2.69, 4.23, 7.36], [-2.69, 2.74, 7.14], [-4.03, 2.2, 7.77], [-4.04, 0.54, 7.84], [-4.03, 4.35, 9.46], [-4.03, 2.72, 9.43], [-2.69, 2.19, 10.18], [-2.69, 0.54, 10.19], [-2.69, 4.37, 11.74], [-2.69, 2.72, 11.74], [-4.03, 2.18, 12.52], [-4.03, 0.53, 12.52], [-4.03, 4.37, 14.07], [-4.03, 2.72, 14.07], [-2.69, 2.18, 14.85], [-2.69, 0.53, 14.85], [-2.69, 4.37, 16.4], [-2.69, 2.72, 16.4], [-4.03, 2.18, 17.18], [-4.03, 0.53, 17.18], [-4.03, 0.01, 18.74], [-4.03, 2.72, 18.73], [-5.37, 2.17, 19.46], [-5.38, 0.54, 19.49], [-2.68, 0.02, 21.14], [-2.69, 2.72, 21.08], [-4.03, 2.05, 21.56], [-4.03, 0.56, 21.78], [-0.0, 4.23, 7.36], [-0.0, 2.74, 7.14], [-1.35, 2.2, 7.77], [-1.35, 0.54, 7.84], [-1.34, 4.35, 9.46], [-1.35, 2.72, 9.43], [-0.0, 2.19, 10.18], [-0.0, 0.54, 10.19], [-0.0, 4.37, 11.74], [-0.0, 2.72, 11.74], [-1.34, 2.18, 12.52], [-1.34, 0.53, 12.52], [-1.34, 4.37, 14.07], [-1.34, 2.72, 14.07], [-0.0, 2.18, 14.85], [-0.0, 0.53, 14.85], [-0.0, 4.37, 16.4], [-0.0, 2.72, 16.4], [-1.34, 2.18, 17.18], [-1.34, 0.53, 17.18], [-1.34, 0.01, 18.73], [-1.34, 2.72, 18.73], [-2.69, 2.17, 19.46], [-2.69, 0.54, 19.49], [-8.06, 0.01, 21.14], [-8.06, 2.72, 21.08], [-1.34, 2.04, 21.55], [-1.34, 0.56, 21.78], [-5.38, 4.23, 7.36], [-5.38, 2.74, 7.14], [-6.72, 2.2, 7.77], [-6.72, 0.54, 7.84], [-6.72, 4.35, 9.46], [-6.72, 2.72, 9.43], [-5.38, 2.19, 10.18], [-5.38, 0.54, 10.19], [-5.38, 4.37, 11.74], [-5.38, 2.72, 11.74], [-6.72, 2.18, 12.52], [-6.72, 0.53, 12.52], [-6.72, 4.37, 14.07], [-6.72, 2.72, 14.07], [-5.38, 2.18, 14.85], [-5.38, 0.53, 14.85], [-5.38, 4.37, 16.4], [-5.38, 2.72, 16.4], [-6.72, 2.18, 17.18], [-6.72, 0.53, 17.18], [-6.72, 0.01, 18.74], [-6.72, 2.72, 18.73], [-8.06, 2.17, 19.45], [-8.06, 0.54, 19.49], [-5.37, 0.02, 21.14], [-5.37, 2.72, 21.08], [-6.72, 2.04, 21.55], [-6.72, 0.56, 21.78], [-6.86, 3.49, 43.26], [-0.09, 1.31, 41.3], [-1.5, 3.49, 40.56], [-0.01, 1.31, 38.55], [-1.41, 3.49, 37.77], [-2.71, 1.31, 35.74], [-0.11, 1.31, 32.4], [-1.41, 3.49, 30.37], [-2.82, 1.31, 29.59], [-1.32, 3.5, 27.59], [-6.76, 3.49, 26.85], [-0.0, 1.32, 24.91], [-2.83, 1.31, 43.26], [-4.13, 3.49, 41.3], [-5.53, 1.31, 40.56], [-4.04, 3.49, 38.55], [-5.45, 1.31, 37.77], [-6.74, 3.49, 35.74], [-4.15, 3.49, 32.4], [-5.44, 1.31, 30.37], [-6.85, 3.49, 29.59], [-5.35, 1.3, 27.58], [-2.73, 1.32, 26.84], [-4.02, 3.47, 24.88]], "relaxed_positions_A": [[-2.69, 4.23, 7.36], [-2.69, 2.74, 7.14], [-4.03, 2.2, 7.77], [-4.04, 0.54, 7.84], [-4.03, 4.35, 9.46], [-4.03, 2.72, 9.43], [-2.69, 2.19, 10.18], [-2.69, 0.54, 10.19], [-2.69, 4.37, 11.74], [-2.69, 2.72, 11.74], [-4.03, 2.18, 12.52], [-4.03, 0.53, 12.52], [-4.03, 4.37, 14.07], [-4.03, 2.72, 14.07], [-2.69, 2.18, 14.85], [-2.69, 0.53, 14.85], [-2.69, 4.37, 16.4], [-2.69, 2.72, 16.4], [-4.03, 2.18, 17.18], [-4.03, 0.53, 17.18], [-4.03, 0.01, 18.74], [-4.03, 2.72, 18.74], [-5.38, 2.17, 19.47], [-5.38, 0.54, 19.49], [-2.69, 0.02, 21.15], [-2.69, 2.72, 21.1], [-4.03, 2.05, 21.59], [-4.03, 0.57, 21.78], [-0.0, 4.23, 7.36], [-0.0, 2.74, 7.14], [-1.35, 2.2, 7.77], [-1.35, 0.54, 7.84], [-1.34, 4.35, 9.46], [-1.35, 2.72, 9.43], [-0.0, 2.19, 10.18], [0.0, 0.54, 10.19], [0.0, 4.37, 11.74], [0.0, 2.72, 11.74], [-1.34, 2.18, 12.52], [-1.34, 0.53, 12.52], [-1.34, 4.37, 14.07], [-1.34, 2.72, 14.07], [0.0, 2.18, 14.85], [0.0, 0.53, 14.85], [0.0, 4.37, 16.4], [0.0, 2.72, 16.4], [-1.34, 2.18, 17.18], [-1.34, 0.53, 17.18], [-1.34, 0.01, 18.74], [-1.34, 2.72, 18.74], [-2.69, 2.17, 19.47], [-2.69, 0.54, 19.49], [-8.07, 0.01, 21.16], [-8.07, 2.72, 21.1], [-1.35, 2.04, 21.58], [-1.35, 0.56, 21.79], [-5.38, 4.23, 7.36], [-5.38, 2.74, 7.14], [-6.72, 2.2, 7.77], [-6.72, 0.54, 7.84], [-6.72, 4.35, 9.46], [-6.72, 2.72, 9.43], [-5.38, 2.19, 10.18], [-5.38, 0.54, 10.19], [-5.38, 4.37, 11.74], [-5.38, 2.72, 11.74], [-6.72, 2.18, 12.52], [-6.72, 0.53, 12.52], [-6.72, 4.37, 14.07], [-6.72, 2.72, 14.07], [-5.38, 2.18, 14.85], [-5.38, 0.53, 14.85], [-5.38, 4.37, 16.4], [-5.38, 2.72, 16.4], [-6.72, 2.18, 17.18], [-6.72, 0.53, 17.18], [-6.72, 0.01, 18.74], [-6.72, 2.72, 18.74], [-8.07, 2.17, 19.47], [-8.07, 0.54, 19.49], [-5.38, 0.01, 21.15], [-5.38, 2.72, 21.1], [-6.72, 2.04, 21.58], [-6.72, 0.56, 21.79], [-6.85, 3.48, 43.39], [-0.08, 1.3, 41.43], [-1.49, 3.48, 40.69], [0.0, 1.3, 38.68], [-1.4, 3.48, 37.9], [-2.7, 1.3, 35.87], [-0.1, 1.3, 32.53], [-1.4, 3.48, 30.5], [-2.81, 1.3, 29.72], [-1.31, 3.49, 27.67], [-6.76, 3.48, 26.88], [-0.01, 1.33, 24.89], [-2.82, 1.3, 43.39], [-4.12, 3.48, 41.43], [-5.52, 1.3, 40.69], [-4.03, 3.48, 38.68], [-5.44, 1.3, 37.9], [-6.73, 3.48, 35.87], [-4.14, 3.48, 32.53], [-5.43, 1.3, 30.5], [-6.84, 3.48, 29.72], [-5.34, 1.3, 27.67], [-2.72, 1.3, 26.87], [-4.03, 3.45, 24.84]], "largest_force_eV_per_A": 0.033}, "run_times": ["structure search with the learned potential PET-MAD and D3 (108 atoms): 222 s on 16 vCPUs (AMD EPYC).", "r²SCAN+rVV10 potentials and edges of a bulk crystal in our DFT code, 2 runs (4 to 6 atoms): 3 to 8 s each on 16 vCPUs (AMD EPYC).", "HSE06 band edges of a bulk crystal in our DFT code (4 atoms): 4 s on 16 vCPUs (AMD EPYC).", "HSE06 band edges of a bulk crystal in our DFT code (6 atoms): 45 s on 16 vCPUs (AMD EPYC).", "r²SCAN+rVV10 relaxation of a slab in our DFT code, 3 runs (24 to 108 atoms): 55 to 182 s each on 16 vCPUs (Intel Xeon).", "r²SCAN+rVV10 single point of a slab in our DFT code, 3 runs (24 to 108 atoms): 33 to 140 s each on 16 vCPUs (Intel Xeon)."]}